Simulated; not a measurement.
{"reaction": "Ir(MeCp)(chd) + H → Ir(cyclo[C(CH2)CHCHCHCH])(chd) + H2", "what": "Abstraction in the gas: H takes H from C.", "abbreviations": {"MeCp": "methylcyclopentadienyl, C6H7", "chd": "1,3-cyclohexadiene, C6H8"}, "about": "One reaction of two uncharged molecules in the gas. The first is a precursor for atomic layer or chemical vapour deposition, a fragment of one or the product of its earlier exchanges, and the other a co-reactant, etchant, by-product or radical that it may meet. Such reactions run where doses overlap, and are only analogues of those on a surface. The reaction was listed by rule, so the same pair may react faster in another way, and its molecules may never have been made. Each is taken as a monomer, though some, such as BH3 and many of Al's, dimerise. Formulas show which atoms are joined, and no multiple bonds.", "method": {"program": "PySCF 2.15.1, in Gaussian basis sets with density fitting. Elements beyond Kr have scalar-relativistic core potentials, and lighter ones no relativity.", "search": "The learned potential OrbMol-v2 searched each molecule's shapes, conformers and spins. It sought the path from random guesses with the bonds half made, and by drawing the free molecules together, and followed each saddle down on both sides. Isomers of one complex are taken to interconvert freely.", "structures": "The lowest few forms of each molecule and the lowest path's saddles were relaxed in ωB97X-D3(BJ), in def2-TZVP with def2-SVP on C and H. So were that path's intermediates, and the reactants' complex and the deepest one where the potential binds them by over 34 kJ/mol, in one whole spin. That functional also gave the harmonic vibrations (by finite differences), the dipoles, the Mayer bond orders and the Hirshfeld charges, whose free atoms are spherical, spin-restricted Hartree–Fock ones.", "energies": "Single points on those structures in def2-TZVPD, with no counterpoise correction. ωB97M-V is the main method, and each molecule has the spin that is lowest in it. Open shells are unrestricted, and so is a singlet saddle, pair's complex or molecule with a partly filled d shell, where ωB97X-D3(BJ) finds that lower. Those states were tested for stability only in that functional, from which the others start. The d⁰ molecules of Cr, Ru and Os were tested too, unless a doubt says otherwise, but are taken as open shells only where all four functionals prefer that by 8 kJ/mol or more, since exact exchange favours it. Other singlet molecules are restricted and untested. r²SCAN has no exact exchange, and usually puts barriers too low. Spin–orbit coupling is left out, but for the levels of free O, OH and halogen atoms, which are from separate first-order PBE0 runs in our DFT code.", "thermal_terms": "Ideal gases at 1 bar, of rigid rotors with unscaled harmonic vibrations, each in one conformer. The entropy of modes under about 100 cm⁻¹ is damped by Grimme's formula. All the methods share these terms.", "rates": "Transition-state theory from the free reactants over each saddle, with Eckart's tunnelling. That is in series with their meeting, as hard spheres 5 Å across, and with the products' parting, by detailed balance with such a meeting (or for a single product, with its falling apart at kT/h). They're forward rates, in the limit of high pressure, with any complex in a steady state. An error of 10 kJ/mol changes one eightfold at 300 °C. The shared entropies' error can be tenfold too, and isn't in the spread."}, "known_errors": ["Against measurements on small molecules, ωB97M-V missed three of our five marks. Its reaction enthalpies are off by 7 kJ/mol on average (8%) in 27 cases with no transition metal, which passed, and by 20 (24%) in 14 with one, which missed. Its 16 rates of abstraction are off threefold on average, which passed. Its 12 other rates are off twentyfold, and their changes between like cases by 106%, which missed. The worst are its only two of transition metals: Ti(NMe2)4 with NH3 is ten million times too slow, for no known reason, and Fe(CO)4 with H2, which changes spin, 20,000 times too fast. Its 20 activation energies are off by 7 kJ/mol (42%), which missed. In that order CCSD(T), which lacks that Ti case, is off by 6%, 16%, elevenfold, eightfold and 21%. Four more cases have no calculated rate. Nearly all the rates are of silanes and germanes, and none is of Mo, W, Ru, Rh or Ir, nor of an exchange between centres, a silylation, an addition to an oxo or a transfer of O.", "In 47 random cases with a rate, most of them small, a separate search from other random starts gave one over ten times higher in 1 (2%), by 300,000 times, and over ten times lower in 2.", "DFT refines only the potential's lowest saddle for a stage, unless that fails. "], "molecules": {"Ir(MeCp)(chd)": {"spin": "singlet", "reacting_bonds": ["C–H 1.10 Å, order 0.96"], "charges_e": ["Ir +0.15", "C -0.11"], "dipole_D": 1.13, "symmetry_number": 1}, "H": {"spin": "doublet", "dipole_D": 0.0, "symmetry_number": 1}, "Ir(cyclo[C(CH2)CHCHCHCH])(chd)": {"spin": "doublet", "charges_e": ["Ir +0.16"], "dipole_D": 0.52, "symmetry_number": 1}, "H2": {"spin": "singlet", "reacting_bonds": ["H–H 0.76 Å, order 1.00"], "dipole_D": 0.0, "symmetry_number": 2}}, "reaction_enthalpy_at_298_K_kJ_mol": {"ωB97M-V": -41.9, "PW6B95-D3(BJ)": -52.7, "PBE0-D3(BJ)": -43.5, "r²SCAN-D4": -66.6, "range": "24.7 kJ/mol, 48% of their mean size", "signs": "agree"}, "of_which_zero_point_kJ_mol": -9.8, "reaction_entropy_at_298_K_J_mol_K": 17.3, "ωB97M-V_reaction_free_energy_at_1_bar_kJ_mol": {"100 °C": -48.5, "200 °C": -50.5, "300 °C": -52.6, "400 °C": -54.8}, "paths": [{"whole_spin": "doublet", "tries": 224, "path": "The lowest found. A lower one may exist.", "stages": [{"saddle_between": "the reactants' complex and the products' complex, by descents on the potential, whose saddle is like this one", "imaginary_mode_cm-1": "1465i", "enthalpy_over_the_free_reactants_at_298_K_kJ_mol": {"ωB97M-V": 31.0, "PW6B95-D3(BJ)": 18.7, "PBE0-D3(BJ)": 15.6, "r²SCAN-D4": -2.3, "range": "33.3 kJ/mol, 197% of their mean size", "signs": "differ"}, "of_which_zero_point_kJ_mol": -6.8, "entropy_at_298_K_J_mol_K": -96.9, "parting": ["C–H 1.31 Å, order 0.54"], "forming": ["H–H 0.98 Å, order 0.46"], "charge_on_the_first_reactants_atoms_e": 0.03, "spin_on_them": 0.57, "structure_Å": "Ir 0.00 0.00 0.00; C 1.43 2.46 1.80; H 0.83 3.37 1.88; H 2.30 2.48 2.47; H 2.00 2.60 0.63; C 0.66 1.21 1.83; C 1.19 -0.12 1.92; H 2.25 -0.37 1.99; C 0.10 -1.05 1.94; H 0.19 -2.13 2.01; C -1.12 -0.31 1.86; H -2.13 -0.72 1.90; C -0.77 1.08 1.75; H -1.47 1.91 1.69; C 1.08 -0.28 -1.79; H 2.17 -0.23 -1.81; C 0.26 0.90 -1.88; H 0.70 1.90 -1.98; C -1.14 0.63 -1.67; H -1.77 1.52 -1.53; C -1.81 -0.52 -2.40; H -2.80 -0.70 -1.95; H -2.00 -0.25 -3.45; C -0.94 -1.78 -2.29; H -0.66 -2.17 -3.29; H -1.49 -2.60 -1.79; C 0.32 -1.47 -1.49; H 0.91 -2.35 -1.21; H 2.43 2.71 -0.24"}]}], "rates": {"°C": [100, 200, 300, 400], "log10_rate_constant_cm3_per_molecule_and_s": {"ωB97M-V": [-15.2, -14.4, -13.8, -13.3], "PW6B95-D3(BJ)": [-13.5, -13.0, -12.7, -12.4], "PBE0-D3(BJ)": [-13.1, -12.7, -12.4, -12.1], "r²SCAN-D4": [-11.1, -11.1, -11.0, -10.9], "range": [4.1, 3.3, 2.8, 2.4]}, "ωB97M-V_log10_chance_per_collision": [-6.5, -5.8, -5.2, -4.8], "ωB97M-V_limited_at_300_°C_by": "a saddle", "ωB97M-V_tunnelling_factor_at_the_highest_saddle": [4.5, 2.5, 1.8, 1.6]}, "run_times": ["search over shapes, conformers and spins, with the learned potential OrbMol-v2, 2 runs (27 to 28 atoms): 157 to 219 s each on 16 vCPUs (AMD EPYC).", "ωB97X-D3(BJ) relaxations and vibrations, and single points in four functionals, in PySCF, 2 runs (27 to 28 atoms): 4,936 to 6,047 s each on 8 vCPUs (Intel Xeon).", "ωB97X-D3(BJ) relaxations and vibrations, and single points in four functionals, in PySCF, 2 runs (1 to 2 atoms): 3 to 8 s each on 4 vCPUs (AMD EPYC).", "search over shapes, conformers and spins, with the learned potential OrbMol-v2 (2 atoms): 12 s on 4 vCPUs (Intel Xeon).", "search for a reaction's path, with the learned potential OrbMol-v2, 2 runs (29 atoms): 651 to 846 s each on 16 vCPUs (Intel Xeon).", "ωB97X-D3(BJ) saddle search and vibrations, and single points in four functionals, in PySCF (29 atoms): 7,048 s on 8 vCPUs (AMD EPYC).", "ωB97X-D3(BJ) relaxation of a complex, its vibrations, and single points in four functionals, in PySCF (29 atoms): 6,317 s on 8 vCPUs (AMD EPYC)."]}